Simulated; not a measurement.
{"series": "Adsorption of HF on rutile TiO₂(110), beyond DFT", "what_changes": "how the surface is ended", "about": "These values are gathered from the members' own records, and the series may have further members that aren't given here. A pair of members is compared in the methods that have both. The methods disagree on it if two put it in opposite orders, each by more than any stated margin, and it's otherwise too close to tell if one is within that margin. Signs are counted likewise. A percentage is null where the mean size is within the margin. Agreement between methods doesn't show that they're right.", "quantities": [{"quantity": "adsorption energy, in eV", "methods_and_checks": ["Plane-wave PAW DFT, with one adsorbate in a periodic slab's cell. A learned potential proposed the poses, r²SCAN+rVV10 relaxed the best, and the other functionals took its lowest structure, which they relaxed again on metals and left as it was elsewhere, so another form may be lower in them. Each value is for the lowest structure found in which the adsorbate stays whole, counted from the clean slab and the free adsorbate, and is negative for binding. A member that reacted in every start, or in effect in its lowest structure, is missing. Reactions weren't searched for and no barrier was calculated, so a member with no remark on a lower product may be only metastable too. Members can also differ in their cell, as each one's coverage shows, and unlike surfaces in their slab's thickness and in how fully they're ended. The methods beyond DFT are single points on r²SCAN+rVV10's structures. The RPA takes the whole slab and PBEsol's orbitals, and rSE adds renormalised single excitations. A CCSD(T)-corrected value is RPA+rSE's on the slab, or failing that r²SCAN+rVV10's, plus CCSD(T)'s difference from it on a capped cluster."], "members": [{"member": "chlorinated rutile TiO₂(110), with 2.6 terminal Cl and 2.6 bridging Cl per nm²", "note": "0.9 per nm²; F bonded to the surface's Ti at 2.09 Å, hydrogen-bonded; in r²SCAN+rVV10 its class is unchecked against measurements; in RPA+rSE its class is unchecked against measurements", "RPA+rSE": -0.99, "RPA": -0.65, "r²SCAN+rVV10": -1.0, "rev-vdW-DF2": -0.79, "RPBE-D3": -0.57, "HSE06-D3": -0.84, "ωB97M-V": -0.88}, {"member": "fluorinated rutile TiO₂(110), with 5.2 terminal F and 5.2 bridging F per nm²", "note": "0.9 per nm²; hydrogen-bonded; counted from a metastable form of the clean slab; in r²SCAN+rVV10 its class is unchecked against measurements; in RPA+rSE its class is unchecked against measurements", "RPA+rSE": -0.28, "RPA": -0.17, "r²SCAN+rVV10": -0.3, "rev-vdW-DF2": -0.2, "RPBE-D3": -0.17, "HSE06-D3": -0.24, "ωB97M-V": -0.25}], "agreement": {"margin": 0.05, "all methods": {"on_each_member's_sign": {"agree": 2, "disagree": 0}, "on_each_pair's_order": {"agree": 1, "disagree": 0}}, "RPA against RPA+rSE": {"on_each_member's_sign": {"agree": 2, "disagree": 0}, "on_each_pair's_order": {"agree": 1, "disagree": 0}, "mean_difference": 0.225, "mean_absolute_difference_as_percent_of_the_mean_size": 35.4, "mean_absolute_difference_in_changes_between_members_as_percent_of_their_mean_size": 32.4}, "r²SCAN+rVV10 against RPA+rSE": {"on_each_member's_sign": {"agree": 2, "disagree": 0}, "on_each_pair's_order": {"agree": 1, "disagree": 0}, "mean_difference": -0.015, "mean_absolute_difference_as_percent_of_the_mean_size": 2.4, "mean_absolute_difference_in_changes_between_members_as_percent_of_their_mean_size": 1.4}, "rev-vdW-DF2 against RPA+rSE": {"on_each_member's_sign": {"agree": 2, "disagree": 0}, "on_each_pair's_order": {"agree": 1, "disagree": 0}, "mean_difference": 0.14, "mean_absolute_difference_as_percent_of_the_mean_size": 22.0, "mean_absolute_difference_in_changes_between_members_as_percent_of_their_mean_size": 16.9}, "RPBE-D3 against RPA+rSE": {"on_each_member's_sign": {"agree": 2, "disagree": 0}, "on_each_pair's_order": {"agree": 1, "disagree": 0}, "mean_difference": 0.265, "mean_absolute_difference_as_percent_of_the_mean_size": 41.7, "mean_absolute_difference_in_changes_between_members_as_percent_of_their_mean_size": 43.7}, "HSE06-D3 against RPA+rSE": {"on_each_member's_sign": {"agree": 2, "disagree": 0}, "on_each_pair's_order": {"agree": 1, "disagree": 0}, "mean_difference": 0.095, "mean_absolute_difference_as_percent_of_the_mean_size": 15.0, "mean_absolute_difference_in_changes_between_members_as_percent_of_their_mean_size": 15.5}, "ωB97M-V against RPA+rSE": {"on_each_member's_sign": {"agree": 2, "disagree": 0}, "on_each_pair's_order": {"agree": 1, "disagree": 0}, "mean_difference": 0.07, "mean_absolute_difference_as_percent_of_the_mean_size": 11.0, "mean_absolute_difference_in_changes_between_members_as_percent_of_their_mean_size": 11.3}}}]}